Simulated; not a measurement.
{"series": "Adsorption of compounds of C on bare anatase TiO₂(101)", "what_changes": "the ligands", "about": "These values are gathered from the members' own records, and the series may have further members that aren't given here. A pair of members is compared in the methods that have both. The methods disagree on it if two put it in opposite orders, each by more than any stated margin, and it's otherwise too close to tell if one is within that margin. Signs are counted likewise. A percentage is null where the mean size is within the margin. Agreement between methods doesn't show that they're right.", "quantities": [{"quantity": "adsorption energy, in eV", "methods_and_checks": ["Plane-wave PAW DFT, with one adsorbate in a periodic slab's cell. A learned potential proposed the poses, r²SCAN+rVV10 relaxed the best, and the other functionals took its lowest structure, which they relaxed again on metals and left as it was elsewhere, so another form may be lower in them. Each value is for the lowest structure found in which the adsorbate stays whole, counted from the clean slab and the free adsorbate, and is negative for binding. A member that reacted in every start, or in effect in its lowest structure, is missing. Reactions weren't searched for and no barrier was calculated, so a member with no remark on a lower product may be only metastable too. Members can also differ in their cell, as each one's coverage shows, and unlike surfaces in their slab's thickness and in how fully they're ended."], "members": [{"member": "CH4", "note": "0.9 per nm²; H partly bonded to the surface's Ti at 2.60 Å", "r²SCAN+rVV10": -0.25, "rev-vdW-DF2": -0.19, "RPBE-D3": -0.25, "HSE06-D3": -0.27, "ωB97M-V": -0.26}, {"member": "CH3F", "note": "0.9 per nm²; F bonded to the surface's Ti at 2.25 Å; its class is unchecked against measurements", "r²SCAN+rVV10": -0.68, "rev-vdW-DF2": -0.54, "RPBE-D3": -0.43, "HSE06-D3": -0.58, "ωB97M-V": -0.67}, {"member": "CH2F2", "note": "0.9 per nm²; F bonded to the surface's Ti at 2.30 Å; its class is unchecked against measurements", "r²SCAN+rVV10": -0.59, "rev-vdW-DF2": -0.44, "RPBE-D3": -0.36, "HSE06-D3": -0.51, "ωB97M-V": -0.58}, {"member": "CHF3", "note": "0.9 per nm²; F bonded to the surface's Ti at 2.37 Å; its class is unchecked against measurements", "r²SCAN+rVV10": -0.52, "rev-vdW-DF2": -0.38, "RPBE-D3": -0.31, "HSE06-D3": -0.44, "ωB97M-V": -0.51}, {"member": "CF4", "note": "0.9 per nm²; F bonded to the surface's Ti at 2.53 Å; its class is unchecked against measurements", "r²SCAN+rVV10": -0.33, "rev-vdW-DF2": -0.2, "RPBE-D3": -0.12, "HSE06-D3": -0.22, "ωB97M-V": -0.3}], "agreement": {"margin": 0.05, "all methods": {"on_each_member's_sign": {"agree": 5, "disagree": 0}, "on_each_pair's_order": {"agree": 8, "disagree": 1, "too_close_to_tell": 1}}, "rev-vdW-DF2 against r²SCAN+rVV10": {"on_each_member's_sign": {"agree": 5, "disagree": 0}, "on_each_pair's_order": {"agree": 9, "disagree": 0, "too_close_to_tell": 1}, "mean_difference": 0.124, "mean_absolute_difference_as_percent_of_the_mean_size": 26.2, "mean_absolute_difference_in_changes_between_members_as_percent_of_their_mean_size": 17.0}, "RPBE-D3 against r²SCAN+rVV10": {"on_each_member's_sign": {"agree": 5, "disagree": 0}, "on_each_pair's_order": {"agree": 8, "disagree": 1, "too_close_to_tell": 1}, "mean_difference": 0.18, "mean_absolute_difference_as_percent_of_the_mean_size": 38.0, "mean_absolute_difference_in_changes_between_members_as_percent_of_their_mean_size": 46.4}, "HSE06-D3 against r²SCAN+rVV10": {"on_each_member's_sign": {"agree": 5, "disagree": 0}, "on_each_pair's_order": {"agree": 9, "disagree": 0, "too_close_to_tell": 1}, "mean_difference": 0.07, "mean_absolute_difference_as_percent_of_the_mean_size": 16.5, "mean_absolute_difference_in_changes_between_members_as_percent_of_their_mean_size": 25.0}, "ωB97M-V against r²SCAN+rVV10": {"on_each_member's_sign": {"agree": 5, "disagree": 0}, "on_each_pair's_order": {"agree": 9, "disagree": 0, "too_close_to_tell": 1}, "mean_difference": 0.01, "mean_absolute_difference_as_percent_of_the_mean_size": 3.0, "mean_absolute_difference_in_changes_between_members_as_percent_of_their_mean_size": 7.1}}}]}